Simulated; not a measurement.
{"title": "B dissolved in ε-TaN, between its sites and at its vacancies", "series": ["B in conducting nitrides, at vacancies", "B in conducting nitrides, between the sites", "Light impurities in ε-TaN, at N vacancies", "Light impurities in ε-TaN, at Ta vacancies", "Light impurities in ε-TaN, between the sites"], "method": "Plane-wave PAW DFT in VASP 6.6.1, in a neutral periodic cell of the ideal crystal, of fixed size, with no spin–orbit coupling. The supercells have no spin, though PBEsol tested the guest's main structures for a moment. The learned potentials PET-OMat-S 1.0 and PET-MAD-S 1.6 proposed structures and shaped the optimiser's steps, and give none of the values. r²SCAN relaxed them with quicker settings: a coarse 2×2×2 k-mesh, a smearing of 0.2 eV, a cutoff of 400 eV, and softer PAW datasets, some with fewer semicore shells. Those also gave the guest's force constants, by central differences with the host held still. Its final energies are single points at 500 eV, with the recommended or harder datasets, on a 6×6×5 mesh in the coarse mesh's density (Harris's energy), extrapolated from a smearing of 0.1 eV to none. For those each structure was given any symmetry that it had within 0.1 Å, and stretched to those datasets' lattice, which was relaxed at 800 eV. r²SCAN+rVV10, PBEsol and RPBE gave single points at those structures on the coarse mesh, stretched to each one's own lattice (for r²SCAN+rVV10 only to first order, by the pressure), and take r²SCAN's correction for the mesh and its force constants. Each relaxed its own gases and elements.", "search": "Each potential relaxed the guest from starts all over the crystal and within 2.8 Å of each vacancy, and shook the lowest forms. Forms with a neighbour of another element in the vacancy, and the guest at that neighbour's site, were also sought. r²SCAN screened the unlike low ones by single points, and relaxed the likeliest. A lower form can be missed, and the guest meets no other defect or guest. Twenty random cases were searched again, harder and from another seed but with the same potentials. They gave no lower interstitial, and one trap that was 0.04 eV lower. ", "definitions": "A solution energy is that of putting one guest atom in the crystal, in the lowest form found, and is positive where that costs energy. It's static unless it has the zero-point energies, of the guest and the gas alone. At a vacancy the guest may take the empty site or lie beside it, and the removed atom joins its own pure element (N₂ gas; body-centred cubic Ta), so those energies are lower in a crystal that is poor in that element, and the sites are not for one equilibrium. A binding energy is that gained when an interstitial guest meets a vacancy that is already there. A solubility is the guests per host atom in equilibrium with 1 bar of each named gas, for an ideal gas and guests that don't meet. Above about −2 it only says how far the guest's activity must fall for the solution to be dilute, and any compound that the guest forms with the host would cap it. Values at a temperature count the guest's own harmonic vibrations and its equivalent places, but not the host's vibrations, expansion, melting or changes of phase, which can be worth a decade or two. A relaxation volume is the defect's swelling of the crystal at a fixed shape: the rise in the cell's pressure times its volume, over the bulk modulus for an even scaling of the perfect crystal. A free crystal's can differ much where the crystal is anisotropic or its atoms shift under pressure, and a small one even in sign. The strain energy is roughly what the even swelling would release, and hasn't been taken off.", "known_errors": "We found no sound measurement for this sort of guest and host, so these values are unchecked. In tests, a still finer mesh moved solution and binding energies by up to 0.07 eV (6%) in eight cases, harder datasets at 600 eV by up to 0.04 eV (1%) in six, and a self-consistent density moved five solution energies by up to 0.03 eV (1%). Seventeen metals' vacancies were within 3% of a second program's. The fine mesh's own correction can be 0.6 eV (20 to 60%), so the other methods, which borrow it, aren't wholly independent. The cell's size wasn't tested. Relaxation volumes come from the coarse mesh, and were up to 12% off for five interstitials, and probably about 20% for copper's vacancy, though one doubtful test gave 50%.", "host": {"name": "ε-TaN", "structure": "the hexagonal ε phase", "space_group": "P-62m (189)", "r²SCAN lattice constants, Å": [5.209, 5.209, 2.912], "r²SCAN bulk modulus, under a uniform stretch with no relaxation, GPa": 334, "supercell": "96 sites, about 10 Å or more from their images", "formation energy, eV per atom": {"r²SCAN": -1.33, "r²SCAN+rVV10": -1.4, "PBEsol": -1.34, "RPBE": -0.98}, "r²SCAN mean Bader charges, e": {"Ta": 1.67, "N": -1.67}}, "forms": {"as an interstitial": {"solution energy, eV": {"from α-rhombohedral B": {"static": {"r²SCAN": 3.38, "r²SCAN+rVV10": 3.41, "PBEsol": 3.31, "RPBE": 3.09}}, "from B₂H₆, leaving H₂": {"static": {"r²SCAN": 3.51, "r²SCAN+rVV10": 3.45, "PBEsol": 3.36, "RPBE": 3.23}, "with zero-point energies": {"r²SCAN": 3.2, "r²SCAN+rVV10": 3.14, "PBEsol": 3.06, "RPBE": 2.93}}}, "agreement": "r²SCAN, r²SCAN+rVV10, PBEsol and RPBE put the static solution energy from α-rhombohedral B from 3.09 to 3.41 eV, a spread of 9% of r²SCAN's value.", "log₁₀ of the solubility in this form": {"under B₂H₆ and H₂": {"100 °C": {"r²SCAN": -39.7, "r²SCAN+rVV10": -38.8, "PBEsol": -37.6, "RPBE": -36.1}, "400 °C": {"r²SCAN": -19.6, "r²SCAN+rVV10": -19.1, "PBEsol": -18.4, "RPBE": -17.6}, "800 °C": {"r²SCAN": -10.1, "r²SCAN+rVV10": -9.8, "PBEsol": -9.4, "RPBE": -8.9}}}, "r²SCAN's lowest form": {"form": "The guest is on a site of N, 0.35 Å from its centre. An atom of N (1.6 Å from the guest) lies off the sites, or shares one.", "guest's nearest atoms' distances, Å": {"N": [1.59]}, "guest's Bader charge, e": -0.65, "guest's Bader volume, Å³": 8.8, "quanta of the guest's vibrations, meV": [71, 95, 102], "relaxation volume, Å³": 9.4, "strain energy of the fixed cell, eV": 0.08, "atoms around the guest (x y z from it, Å)": "N -0.59 -1.03 -1.06; Ta 1.38 -1.02 -1.37; Ta -1.57 0.69 -1.37; Ta 1.21 -1.01 1.58; Ta -1.47 0.54 1.58; Ta 1.15 1.99 0.07; N -2.57 -0.67 0.19; N 0.70 -2.56 0.19; Ta -1.40 -2.43 0.21; N 2.82 -0.72 0.15; N -2.03 2.09 0.15; N 0.20 0.34 -2.91; N 0.14 0.24 3.04"}, "other low forms": [{"static energy over that form, eV": {"r²SCAN": 0.05, "r²SCAN+rVV10": 0.04, "PBEsol": -0.01, "RPBE": 0.06}, "in r²SCAN": {"form": "The guest is on a site of N, 0.29 Å from its centre. An atom of N (1.6 Å from the guest) lies off the sites, or shares one.", "guest's nearest atoms' distances, Å": {"N": [1.62]}, "guest's Bader charge, e": -0.61, "guest's Bader volume, Å³": 9.0, "quanta of the guest's vibrations, meV": [79, 84, 97], "relaxation volume, Å³": 8.5, "strain energy of the fixed cell, eV": 0.07, "atoms around the guest (x y z from it, Å)": "N -1.02 0.75 -1.02; Ta -2.11 -0.19 0.36; Ta 0.87 1.49 -1.30; Ta 0.76 -1.69 -1.32; Ta 0.73 1.43 1.64; Ta 0.66 -1.60 1.58; N -0.25 2.71 0.23; N 0.26 -0.19 -2.81; N 2.35 1.69 0.19; N -0.30 -2.90 0.17; N 2.29 -1.91 0.18; N 0.15 -0.11 3.10; Ta -1.82 -0.20 -2.72; Ta 3.30 -0.13 0.18; N -2.98 1.68 0.26"}}, {"static energy over that form, eV": {"r²SCAN": 0.05, "r²SCAN+rVV10": 0.06, "PBEsol": 0.09, "RPBE": 0.04}, "in r²SCAN": {"form": "The guest is on a site of N, 0.06 Å from its centre. An atom of N (2.4 Å from the guest) lies off the sites, or shares one.", "guest's nearest atoms' distances, Å": {"Ta": [2.09, 2.16, 2.16, 2.25, 2.25], "N": [2.38]}, "guest's Bader charge, e": -1.26, "guest's Bader volume, Å³": 10.4, "quanta of the guest's vibrations, meV": [83, 88, 96], "relaxation volume, Å³": 9.7, "strain energy of the fixed cell, eV": 0.09, "atoms around the guest (x y z from it, Å)": "Ta 1.05 1.81 -0.06; Ta 1.02 -1.29 1.41; Ta -1.63 0.24 1.41; Ta 1.07 -1.29 -1.50; Ta -1.65 0.28 -1.50; N -0.93 -1.61 -1.49; N 2.63 -1.02 -0.03; N -2.20 1.77 -0.03; N -0.03 -0.04 2.89; N -2.72 -0.98 0.01; N 0.51 -2.85 0.01; N 0.01 0.02 -3.05; Ta -1.59 -2.75 0.01; Ta 1.00 1.73 2.85"}}]}, "at the N vacancy": {"solution energy, with the making of the vacancy, eV": {"from α-rhombohedral B": {"static": {"r²SCAN": 2.38, "r²SCAN+rVV10": 2.54, "PBEsol": 2.45, "RPBE": 1.66}}, "from B₂H₆, leaving H₂": {"static": {"r²SCAN": 2.51, "r²SCAN+rVV10": 2.58, "PBEsol": 2.5, "RPBE": 1.8}, "with zero-point energies": {"r²SCAN": 2.2, "r²SCAN+rVV10": 2.27, "PBEsol": 2.21, "RPBE": 1.51}}}, "binding energy, eV": {"static": {"r²SCAN": 4.73, "r²SCAN+rVV10": 4.76, "PBEsol": 4.49, "RPBE": 4.3}, "with zero-point energies": {"r²SCAN": 4.72, "r²SCAN+rVV10": 4.76, "PBEsol": 4.48, "RPBE": 4.3}}, "log₁₀ of the vacancies per host atom that would trap half of the guests": {"100 °C": {"r²SCAN": -63.5, "r²SCAN+rVV10": -63.9, "PBEsol": -60.0, "RPBE": -57.8}, "400 °C": {"r²SCAN": -35.0, "r²SCAN+rVV10": -35.2, "PBEsol": -33.0, "RPBE": -31.8}, "800 °C": {"r²SCAN": -21.7, "r²SCAN+rVV10": -21.8, "PBEsol": -20.5, "RPBE": -19.7}}, "in r²SCAN": {"form": "The guest is on a site of N, 0.02 Å from its centre.", "guest's nearest atoms' distances, Å": {"Ta": [2.13, 2.17, 2.17, 2.17, 2.17]}, "guest's Bader charge, e": -1.39, "guest's Bader volume, Å³": 10.6, "quanta of the guest's vibrations, meV": [84, 92, 103], "relaxation volume, Å³": 3.2, "strain energy of the fixed cell, eV": 0.01, "atoms around the guest (x y z from it, Å)": "Ta 1.06 -1.84 0.00; Ta -1.59 -0.30 -1.45; Ta 1.05 1.23 -1.45; Ta -1.59 -0.30 1.45; Ta 1.05 1.23 1.45; N -2.63 0.94 0.00; N 0.50 2.75 0.00; N -2.17 -1.81 0.00; N 2.65 0.98 0.00; N 0.01 -0.01 -2.93; N 0.01 -0.01 2.93; Ta -1.55 2.68 0.00"}}}, "run_times": ["a perfect crystal, relaxed in r²SCAN in VASP, 4 runs (1 to 12 atoms): 60 to 465 s each on 32 vCPUs (AMD EPYC, Intel Xeon).", "a perfect crystal, relaxed in PBEsol in VASP, 3 runs (1 to 12 atoms): 65 to 263 s each on 32 vCPUs (Intel Xeon).", "a perfect crystal, relaxed in RPBE in VASP, 3 runs (1 to 12 atoms): 53 to 324 s each on 32 vCPUs (AMD EPYC).", "a perfect crystal, relaxed in r²SCAN+rVV10 in VASP, 3 runs (1 to 12 atoms): 73 to 400 s each on 32 vCPUs (AMD EPYC, Intel Xeon).", "a reference gas, relaxed in r²SCAN in VASP, with its vibrations, 3 runs (2 to 8 atoms): 197 to 926 s each on 16 vCPUs (AMD EPYC).", "a reference gas, relaxed in PBEsol in VASP, with its vibrations, 3 runs (2 to 8 atoms): 131 to 347 s each on 16 vCPUs (AMD EPYC).", "a reference gas, relaxed in RPBE in VASP, with its vibrations, 3 runs (2 to 8 atoms): 90 to 338 s each on 16 vCPUs (AMD EPYC).", "a reference gas, relaxed in r²SCAN+rVV10 in VASP, with its vibrations, 3 runs (2 to 8 atoms): 550 to 2,376 s each on 16 vCPUs (AMD EPYC).", "single points in r²SCAN and r²SCAN+rVV10 in VASP, with Bader charges by critic2, and r²SCAN's levels on the fine mesh, 14 runs (95 to 97 atoms): 1,438 to 7,119 s each on 32 vCPUs (AMD EPYC, Intel Xeon).", "a PBEsol single point in VASP, on the coarse mesh, 14 runs (95 to 97 atoms): 300 to 610 s each on 16 vCPUs (AMD EPYC, Intel Xeon).", "a RPBE single point in VASP, on the coarse mesh, 14 runs (95 to 97 atoms): 430 to 747 s each on 16 vCPUs (AMD EPYC, Intel Xeon).", "a search for forms and paths with the learned potential PET-OMat-S 1.0, which only proposes structures (97 atoms): 1,550 s on 8 vCPUs (AMD EPYC).", "a search for forms and paths with the learned potential PET-MAD-S 1.6, which only proposes structures (97 atoms): 2,564 s on 8 vCPUs (AMD EPYC).", "the choice of the next runs, with any further paths from the learned potential PET-OMat-S 1.0, 14 runs: 2 to 310 s each on 4 vCPUs (AMD EPYC, Intel Xeon).", "a r²SCAN single point in VASP, to screen a proposed structure, 73 runs (95 to 97 atoms): 277 to 1,016 s each on 16 vCPUs (AMD EPYC, Intel Xeon).", "a r²SCAN relaxation in VASP, with the guest's force constants, 12 runs (96 to 97 atoms): 1,171 to 2,787 s each on 32 vCPUs (AMD EPYC, Intel Xeon).", "a r²SCAN search for a saddle in VASP, with the guest's force constants and a descent to its ends, 12 runs (97 atoms): 926 to 4,856 s each on 32 vCPUs (AMD EPYC, Intel Xeon).", "a r²SCAN search for a saddle in VASP, from an elastic band, with the guest's force constants and a descent to its ends (97 atoms): 4,830 s on 32 vCPUs (AMD EPYC).", "PBEsol single points in VASP, with and without spin, 4 runs (96 to 97 atoms): 844 to 1,220 s each on 16 vCPUs (AMD EPYC, Intel Xeon).", "a search for single sites' forms with the learned potential PET-MAD-S 1.6, which only proposes structures, 2 runs (95 atoms): 555 to 1,180 s each on 4 vCPUs (AMD EPYC).", "a search for single sites' forms with the learned potential PET-OMat-S 1.0, which only proposes structures, 2 runs (95 atoms): 402 to 789 s each on 4 vCPUs (AMD EPYC, Intel Xeon).", "a r²SCAN relaxation in VASP, 2 runs (95 atoms): 585 to 725 s each on 32 vCPUs (AMD EPYC, Intel Xeon).", "a search for the guest's forms at a vacancy with the learned potential PET-OMat-S 1.0, which only proposes structures, 4 runs (96 atoms): 180 to 297 s each on 8 vCPUs (AMD EPYC, Intel Xeon).", "a search for the guest's forms at a vacancy with the learned potential PET-MAD-S 1.6, which only proposes structures, 2 runs (96 atoms): 257 to 399 s each on 8 vCPUs (AMD EPYC)."]}